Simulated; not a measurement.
{"material": "Pm-3m HfIr₃(110) on Fd-3m MgAl₂O₄(110)", "family": "metals on semiconductors and insulators", "design": {"substrate": "MgAl2O4", "film": "HfIr3", "fit": 1}, "method": "One abrupt interface between two stoichiometric slabs in vacuum, at 0 K, with the film strained to the substrate. Indices are on the axes of each space group's standard setting. Each crystal was relaxed beforehand in r²SCAN+rVV10 in VASP. The learned potential PET-MAD ranked its faces and endings, and with D3 chose the arrangement, and but for magnetic metals and some other magnets set the film's thinning and inner displacements and each slab's far face, which DFT holds as they are. r²SCAN+rVV10 in our DFT code (PAW, 480 eV, dipole correction) relaxed up to 6 Å on each side of the interface, and the same atoms of each slab alone, for up to three pairs of endings. The values are those of the pair with the highest work of separation less the cost of its two cuts, which is the potential's less what the bare slabs gain in DFT. Band edges are those of the unstrained bulk crystals in HSE06, plus any spin–orbit shift from r²SCAN in VASP, lined up by the atoms' potentials in each slab's middle, and followed to the interface along any field there.", "check_against_measurements": {"summary": "The barriers were compared with published measurements on 249 pairs, whatever face was measured and with a pair's two barriers related by its measured gap, and were 0.45 eV off for electrons and 0.53 for holes (root mean square), with the largest misses on wide gaps. Their differences between two substrates under one metal beat predicting none, though for electrons only narrowly without the gaps of over 5 eV, but those between two metals on one substrate didn't: they were 0.44 eV off against 0.38, though 70% of those measured at 0.2 eV or more had the right sign. The works were compared with those of 62 pairs, mostly from liquid drops on ceramics or glass and then raised by 28% (the median by which the solid metals' calculated surface energies exceed their liquids' measured surface tensions), and were 0.76 J/m² too high on average, most of all on nitrides, SiC and diamond, and their differences were worse than predicting none (1.04 against 0.54 J/m²). The dipole is unchecked. Where two metals' barriers were calculated to differ by 0.65 eV or more, the measured difference was typically a third of that, so a ranking of metals is the calculation's, and may not hold in real contacts. The 25 electron barriers that were calculated at 0.6 eV or less, with 1.5 eV or more for holes, were 0.5 eV too low on average. About a fifth of the library was added after this comparison: most of its magnets, ordered alloys and semimetals, every crystal of over 24 atoms, and those with Pr, Nd or a noble gas. Eleven electron barriers with those metals, seven of them Cr's, were then 0.77 eV off, or 0.43 without Cr on BN, which was 2.2 eV too low. Three more were stopped unfinished.", "properties": {"electron barrier": {"bar": "missed, with an error in a change of substrate of 0.63 eV, against a bar of 0.40 and 1.31 for predicting no change", "least_change_taken_as_resolved": "0.65 eV"}, "hole barrier": {"bar": "missed, with an error in a change of substrate of 0.80 eV, against a bar of 0.40 and 1.71 for predicting no change", "least_change_taken_as_resolved": "0.8 eV"}}, "failed": {"a barrier's change between two metals on one substrate": "an error of 0.44 eV, against a bar of 0.40 and 0.38 for predicting no change", "work of separation": "an error in a change of 1.04 J/m², against a bar of 0.45 and 0.54 for predicting no change"}}, "known_limit": "Against measurements of liquid metals on crystals with a gap, this method's works of separation did worse than predicting no change. They are those of ideal, clean faces, and can be many times the measured ones, above all on diamond, SiC and nitrides. Our DFT code often warns that a k-mesh, which is shifted off Γ, lacks the crystal's symmetry. For 107 bulk crystals with that warning, the HSE06 gaps were within 0.1 eV of VASP's. Its effect on the slabs is untested.", "warnings": ["Nothing tests how far the two crystals would react in time, or whether this interface could be grown. Other faces, endings or oxygen contents can give very different values."], "caution": "Some of these results are doubtful; see the notes after them.", "substrate": {"formula": "MgAl2O4", "space_group": "Fd-3m", "lattice_lengths_A": [8.062, 8.062, 8.062], "face": "(110)", "cells_in_the_ending": 1, "outer_planes_before_relaxing": "AlO, O at 0.3 Å, Mg₂Al₂O₄ at 1.6 Å, Al₂O₂ at 2.9 Å (the cut goes through a plane of Al₂O₂, and leaves it partly filled, with AlO)", "on_the_relaxed_bare_face": "each element's outermost atom lies at a depth of 0.0 Å for O, 0.3 Å for Al and 1.2 Å for Mg", "hse06_gap_eV": 7.27, "r2scan_rvv10_gap_without_spin_orbit_coupling_eV": 6.22, "spin_orbit_coupling_included": false, "bare_ionisation_energy_eV": 8.0, "bare_electron_affinity_eV": 0.73}, "film": {"formula": "HfIr3", "space_group": "Pm-3m", "lattice_lengths_A": [3.926, 3.926, 3.926], "face": "(110)", "cells_in_the_ending": 1, "outer_planes_before_relaxing": "HfIr, Ir₂ at 1.4 Å, HfIr at 2.8 Å", "on_the_relaxed_bare_face": "each element's outermost atom lies at a depth of 0.0 Å for Hf and 0.0 Å for Ir", "note": "The lattice lengths are the unstrained crystal's, and the bare levels the strained film's.", "bare_work_function_eV": 4.17}, "fit": "2 cells of HfIr₃(110) on 1 of MgAl₂O₄(110), with [1-10] along [1-10], in 46.0 Å² and 138 atoms; the film is strained by +2.7% and +2.7% in the plane and −1.0% along its normal", "values": {"electron_barrier_eV": 3.43, "hole_barrier_eV": 3.84, "work_of_separation_J_per_m2": 1.93, "shortest_distance_across_A": 1.99, "interface_dipole_eV": 0.0}, "standard_errors": {}, "definitions": {"electron_barrier_eV": "The substrate's conduction edge less the Fermi level.", "hole_barrier_eV": "The Fermi level less the substrate's valence edge.", "work_of_separation_J_per_m2": "The energy to part the interface into two relaxed slabs, with the film still strained.", "shortest_distance_across_A": "The shortest distance between an atom of the substrate and one of the film.", "interface_dipole_eV": "How far joining raises the film's levels against the substrate's, from where a common vacuum level puts them."}, "search": ["the learned potential PET-MAD, with D3's dispersion, relaxed 32 placings of 2 pairs of endings, and has a work of separation of 2.14 J/m² for this one", "MgAl₂O₄ ends, before relaxing and in one cell of its face, in AlO, O at 0.3 Å, Mg₂Al₂O₄ at 1.6 Å, Al₂O₂ at 2.9 Å (the cut goes through a plane of Al₂O₂, and leaves it partly filled, with AlO)", "HfIr₃ ends, before relaxing and in one cell of its face, in HfIr, Ir₂ at 1.4 Å, HfIr at 2.8 Å"], "other_endings": ["in the same DFT with HfIr₃ ending in Ir₂, HfIr at 1.4 Å, Ir₂ at 2.8 Å, which ranks 0.15 J/m² behind: electron barrier 3.33 eV, hole barrier 3.94 eV, dipole +0.68 eV and work of separation 1.76 J/m², with a bare work function of 4.73 eV for HfIr₃ and Ir–O nearest across (its joined cell's furthest atom, of O, moved 0.23 Å)"], "bonding": "shortest distance across 1.99 Å (Hf–O, the film's atom first); contacts within 1.17 times their covalent radii and 0.7 Å of both atoms' shortest: Hf–O 4.4 per nm² at 1.99–2.10 Å, Ir–Al 2.2 per nm² at 2.82 Å, Ir–Mg 2.2 per nm² at 3.26 Å", "structure": {"cell_A": [[5.7, 0.0, 0.0], [0.0, 8.062, 0.0], [0.0, 0.0, 48.0]], "symbols": "O Al O Mg Mg Al Al O O O O O O Al Al O O Mg Mg Al Al O O O O O O Al Al O O Mg Mg Al Al O O O O O O Al Al O O Mg Mg Al Al O O O O O O Al Al O O Mg Mg Al Al O O O O O O Al Al O O Mg Mg Al Al O O O O O O Al Al O O Mg Mg Al Al O O O O O Al O Ir Ir Hf Ir Ir Ir Hf Ir Ir Ir Hf Ir Ir Ir Hf Ir Ir Ir Hf Ir Ir Ir Hf Ir Ir Ir Hf Ir Ir Ir Hf Ir Ir Ir Hf Ir Ir Ir Hf Ir", "substrate_atoms": 98, "positions_from_the_learned_potential_A": [[3.7, 4.55, 7.2], [3.01, 3.0, 7.53], [2.93, 1.2, 7.4], [2.95, 5.98, 8.4], [5.48, 4.13, 8.45], [1.57, 0.89, 8.68], [4.17, 0.88, 8.82], [4.21, 2.74, 8.86], [4.38, 7.2, 8.72], [1.48, 2.97, 8.46], [1.4, 7.17, 8.61], [2.78, 1.15, 10.02], [0.07, 0.91, 9.74], [0.06, 6.99, 9.89], [2.87, 3.04, 10.17], [2.86, 4.9, 10.15], [0.0, 5.12, 10.12], [0.01, 1.99, 11.4], [2.85, 7.97, 11.51], [4.29, 5.06, 11.44], [1.42, 5.05, 11.43], [1.26, 6.92, 11.43], [1.56, 3.14, 11.46], [4.46, 6.94, 11.45], [4.14, 3.13, 11.51], [5.7, 5.15, 12.71], [2.85, 4.93, 12.71], [2.85, 3.02, 12.87], [5.7, 7.05, 12.87], [0.0, 0.9, 13.02], [2.85, 1.12, 13.02], [2.85, 6.05, 14.29], [5.7, 4.03, 14.29], [1.43, 1.01, 14.29], [4.28, 1.01, 14.29], [4.12, 2.91, 14.29], [4.43, 7.16, 14.29], [1.58, 2.91, 14.29], [1.27, 7.16, 14.29], [2.85, 1.12, 15.57], [5.7, 0.9, 15.57], [0.0, 7.05, 15.72], [2.85, 3.02, 15.72], [2.85, 4.93, 15.87], [5.7, 5.15, 15.87], [5.7, 2.02, 17.14], [2.85, 0.0, 17.14], [4.28, 5.04, 17.14], [1.43, 5.04, 17.14], [1.27, 6.95, 17.14], [1.58, 3.13, 17.14], [4.43, 6.95, 17.14], [4.12, 3.13, 17.14], [0.0, 5.15, 18.42], [2.85, 4.93, 18.42], [2.85, 3.02, 18.57], [0.0, 7.05, 18.57], [5.7, 0.9, 18.72], [2.85, 1.12, 18.72], [2.85, 6.05, 19.99], [0.0, 4.03, 19.99], [1.43, 1.01, 19.99], [4.28, 1.01, 19.99], [4.12, 2.91, 19.99], [4.43, 7.16, 19.99], [1.58, 2.91, 19.99], [1.27, 7.16, 19.99], [2.85, 1.12, 21.27], [0.0, 0.9, 21.27], [0.0, 7.05, 21.42], [2.85, 3.02, 21.42], [2.85, 4.93, 21.57], [0.0, 5.15, 21.57], [0.01, 2.03, 22.83], [2.84, 7.99, 22.77], [4.28, 5.05, 22.85], [1.42, 5.04, 22.85], [1.26, 6.92, 22.84], [1.57, 3.15, 22.83], [4.45, 6.94, 22.84], [4.13, 3.14, 22.82], [0.0, 5.11, 24.19], [2.84, 4.92, 24.11], [2.85, 3.06, 24.2], [0.03, 7.0, 24.36], [0.06, 0.95, 24.47], [2.81, 1.16, 24.26], [2.89, 6.1, 25.7], [5.58, 4.09, 25.9], [1.52, 0.94, 25.56], [4.21, 0.94, 25.4], [4.17, 2.76, 25.59], [4.38, 7.26, 25.57], [1.55, 2.89, 25.72], [1.37, 7.23, 25.61], [2.97, 1.09, 26.86], [2.84, 3.04, 26.97], [3.61, 4.73, 26.86], [2.45, 6.91, 40.8], [5.33, 6.91, 40.8], [3.89, 4.9, 39.59], [1.04, 4.9, 39.64], [5.29, 6.92, 38.2], [2.49, 6.91, 38.2], [1.04, 4.9, 36.84], [3.89, 4.9, 36.83], [2.46, 6.91, 35.45], [5.31, 6.91, 35.46], [3.89, 4.9, 34.08], [1.04, 4.9, 34.08], [5.32, 6.91, 32.69], [2.46, 6.91, 32.68], [1.03, 4.86, 31.36], [3.88, 4.89, 31.38], [2.44, 6.9, 29.92], [5.39, 6.95, 29.98], [4.08, 5.0, 28.77], [1.09, 4.92, 28.68], [2.45, 2.88, 40.8], [5.33, 2.88, 40.8], [3.89, 0.87, 39.59], [1.04, 0.87, 39.64], [5.29, 2.88, 38.2], [2.49, 2.88, 38.2], [1.04, 0.87, 36.84], [3.89, 0.87, 36.83], [2.46, 2.88, 35.45], [5.31, 2.88, 35.46], [3.89, 0.87, 34.08], [1.04, 0.87, 34.08], [5.31, 2.88, 32.68], [2.48, 2.88, 32.67], [1.08, 0.92, 31.36], [3.9, 0.88, 31.34], [2.5, 2.88, 29.73], [5.34, 2.84, 29.86], [3.9, 0.76, 28.7], [0.92, 0.81, 28.67]], "relaxed_positions_A": [[3.7, 4.55, 7.2], [3.01, 3.0, 7.53], [2.93, 1.2, 7.4], [2.95, 5.98, 8.4], [5.48, 4.13, 8.45], [1.57, 0.89, 8.68], [4.17, 0.88, 8.82], [4.21, 2.74, 8.86], [4.38, 7.2, 8.72], [1.48, 2.97, 8.46], [1.4, 7.17, 8.61], [2.78, 1.15, 10.02], [0.07, 0.91, 9.74], [0.06, 6.99, 9.89], [2.87, 3.04, 10.17], [2.86, 4.9, 10.15], [0.0, 5.12, 10.12], [0.01, 1.99, 11.4], [2.85, 7.97, 11.51], [4.29, 5.06, 11.44], [1.42, 5.05, 11.43], [1.26, 6.92, 11.43], [1.56, 3.14, 11.46], [4.46, 6.94, 11.45], [4.14, 3.13, 11.51], [5.7, 5.15, 12.71], [2.85, 4.93, 12.71], [2.85, 3.02, 12.87], [5.7, 7.05, 12.87], [0.0, 0.9, 13.02], [2.85, 1.12, 13.02], [2.85, 6.05, 14.29], [5.7, 4.03, 14.29], [1.43, 1.01, 14.29], [4.28, 1.01, 14.29], [4.12, 2.91, 14.29], [4.43, 7.16, 14.29], [1.58, 2.91, 14.29], [1.27, 7.16, 14.29], [2.85, 1.12, 15.57], [5.7, 0.9, 15.57], [0.0, 7.05, 15.72], [2.85, 3.02, 15.72], [2.85, 4.93, 15.87], [5.7, 5.15, 15.87], [5.7, 2.02, 17.14], [2.85, 0.0, 17.14], [4.28, 5.04, 17.14], [1.43, 5.04, 17.14], [1.27, 6.95, 17.14], [1.58, 3.13, 17.14], [4.43, 6.95, 17.14], [4.12, 3.13, 17.14], [0.0, 5.15, 18.42], [2.85, 4.93, 18.42], [2.85, 3.02, 18.57], [0.0, 7.05, 18.57], [5.7, 0.9, 18.72], [2.85, 1.12, 18.72], [2.85, 6.05, 19.99], [0.0, 4.03, 19.99], [1.43, 1.01, 19.99], [4.28, 1.01, 19.99], [4.12, 2.91, 19.99], [4.43, 7.16, 19.99], [1.58, 2.91, 19.99], [1.27, 7.16, 19.99], [2.85, 1.12, 21.27], [0.0, 0.9, 21.27], [0.0, 7.05, 21.42], [2.85, 3.02, 21.42], [2.85, 4.93, 21.57], [0.0, 5.15, 21.57], [0.01, 2.03, 22.84], [2.84, 7.99, 22.79], [4.28, 5.05, 22.85], [1.42, 5.04, 22.85], [1.26, 6.92, 22.84], [1.57, 3.15, 22.83], [4.45, 6.94, 22.84], [4.13, 3.14, 22.82], [-0.0, 5.11, 24.18], [2.84, 4.93, 24.13], [2.85, 3.06, 24.21], [0.03, 7.0, 24.37], [0.05, 0.95, 24.46], [2.8, 1.16, 24.28], [2.89, 6.09, 25.72], [5.57, 4.08, 25.89], [1.52, 0.94, 25.57], [4.21, 0.94, 25.41], [4.17, 2.76, 25.58], [4.38, 7.26, 25.56], [1.55, 2.9, 25.75], [1.37, 7.23, 25.61], [2.97, 1.09, 26.89], [2.88, 3.04, 26.99], [3.68, 4.72, 26.87], [2.47, 6.91, 40.84], [5.35, 6.91, 40.84], [3.91, 4.9, 39.62], [1.06, 4.89, 39.68], [5.31, 6.91, 38.23], [2.5, 6.91, 38.23], [1.05, 4.9, 36.88], [3.91, 4.89, 36.86], [2.48, 6.91, 35.49], [5.33, 6.91, 35.49], [3.91, 4.89, 34.12], [1.06, 4.89, 34.12], [5.34, 6.91, 32.75], [2.48, 6.91, 32.74], [1.04, 4.86, 31.42], [3.91, 4.89, 31.42], [2.45, 6.91, 29.99], [5.4, 6.94, 30.04], [4.07, 5.01, 28.8], [1.12, 4.92, 28.79], [2.47, 2.88, 40.84], [5.35, 2.88, 40.84], [3.91, 0.87, 39.62], [1.06, 0.86, 39.68], [5.31, 2.88, 38.23], [2.5, 2.88, 38.23], [1.05, 0.86, 36.88], [3.91, 0.86, 36.86], [2.48, 2.88, 35.49], [5.33, 2.88, 35.49], [3.91, 0.86, 34.12], [1.06, 0.86, 34.12], [5.33, 2.87, 32.72], [2.49, 2.88, 32.72], [1.08, 0.9, 31.42], [3.9, 0.88, 31.38], [2.5, 2.88, 29.78], [5.36, 2.84, 29.93], [3.92, 0.74, 28.73], [0.96, 0.81, 28.73]], "largest_force_eV_per_A": 0.019}, "notes_on_the_results": {"warnings": ["MgAl₂O₄'s bare levels, and so the dipole, are those of its partly filled plane, and may be far from a real surface's. So may the line-up, where the crystals hardly bond."]}, "run_times": ["structure search with the learned potential PET-MAD and D3 (138 atoms): 637 s on 16 vCPUs (AMD EPYC).", "r²SCAN+rVV10 potentials and edges of a bulk crystal in our DFT code (14 atoms): 4 s on 16 vCPUs (AMD EPYC).", "HSE06 band edges of a bulk crystal in our DFT code (14 atoms): 11 s on 16 vCPUs (Intel Xeon).", "r²SCAN+rVV10 relaxation of a slab in our DFT code, 5 runs (40 to 138 atoms): 61 to 562 s each on 16 vCPUs (AMD EPYC, Intel Xeon).", "r²SCAN+rVV10 single point of a slab in our DFT code, 5 runs (40 to 138 atoms): 71 to 351 s each on 16 vCPUs (AMD EPYC, Intel Xeon)."]}